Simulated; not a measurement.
{"formula": "Gd2Ru2Ir3B4", "space_group": "Fmmm", "property": "orbital make-up of the electronic states", "method": {"name": "r²SCAN, with Löwdin's projections of the states", "program": "our DFT code", "known_error": "In our tests on 61 crystals, our DFT code and VASP agreed within 0.05 eV on a centre and 1 point on a share nine times in ten, but another choice of orbitals often changes a share by 10 to 60% of itself, and typically moves a centre by 0.1 eV, or by 0.3 for an early metal's d and 0.7 for a metal's p."}, "notes": ["Our DFT code projects the states on free atoms' orbitals, made orthogonal by Löwdin's method, and our own script averages over energy, so counts and shares are approximate.", "A shell's centre is the mean energy of the middle 80% of its filled states, over all its element's atoms, and its marks are the means around their 10% and 90% points. Its count includes its share of the bonds, so a formally empty shell has one too.", "r²SCAN puts Gd's filled 4f states about 3 eV too high, and its empty ones too low.", "Energies are from the Fermi level, and states are counted down to −12 eV, or −17 for Gd 5d and B 2p. A shell may have gaps between its marks, so its centre is a mean and needn't be a level. Weight in a distant band can pull a mark far out, and the centre too.", "Densities of states are of both spins, and are converged to about 5%, except beside narrow peaks and in dips. Those at the Fermi level are averaged over about 0.1 eV, so beside a steep edge they take in its tail.", "The rest of the states lies in shells that aren't named, such as most elements' outer s, or in no orbital, as between the atoms. Most metals' empty p shells aren't projected on, so their neighbours' counts and shares take in part of that weight.", "The d shell of Gd is wide enough to take in part of the neighbours' states, so its weight in the filled states and at the Fermi level can be too high.", "These states are calculated without spin–orbit coupling, which would split Gd 4f and Ir 5d.", "The remaining notes are on the crystal's structure and ground state.", "r²SCAN can choose the wrong magnetic order in a metal."], "structure": {"cell": {"a": 5.474, "b": 9.687, "c": 11.487}, "sites": [["Gd", "8i", 0, 0, 0.3616], ["Ru", "8e", 0.25, 0.25, 0], ["Ir", "4a", 0, 0, 0], ["Ir", "8f", 0.25, 0.25, 0.25], ["B", "16m", 0, 0.1606, 0.1304]], "relaxed_in": "r²SCAN", "starting_structure": "a guess, made by putting other elements into another crystal's structure, and relaxing or resizing it with learned potentials"}, "values": {"filled_shells": {"Gd 5d": {"electrons_per_atom": 2.0, "centre_eV": -2.92, "lower_mark_eV": -7.4, "upper_mark_eV": -0.5}, "Gd 4f": {"electrons_per_atom": 7.1, "centre_eV": -5.07, "lower_mark_eV": -5.2, "upper_mark_eV": -4.9}, "Ru 4d": {"electrons_per_atom": 7.2, "centre_eV": -2.52, "lower_mark_eV": -6.0, "upper_mark_eV": -0.5}, "Ir 5d": {"electrons_per_atom": 7.8, "centre_eV": -3.78, "lower_mark_eV": -6.8, "upper_mark_eV": -1.3}, "B 2p": {"electrons_per_atom": 2.4, "centre_eV": -4.23, "lower_mark_eV": -6.8, "upper_mark_eV": -1.1}}, "states_at_the_fermi_level_per_eV_per_atom": 0.47, "mean_states_per_eV_per_atom_in_ranges_from_the_fermi_level": {"−1.5 to 0 eV": 0.68, "−0.3 to 0 eV": 0.55, "0 to 0.3 eV": 0.28, "0 to 1.5 eV": 0.29}, "shares_at_the_fermi_level_percent": {"Ru 4d": 44, "Ir 5d": 17, "B 2p": 17, "Gd 5d": 13, "Gd 4f": 1, "the rest": 7}, "states_at_the_fermi_level_per_eV_per_atom_of_its_element": {"Gd 5d": 0.34, "Gd 4f": 0.024, "Ru 4d": 1.13, "Ir 5d": 0.3, "B 2p": 0.22}}, "ground_state": {"method": "r²SCAN", "program": "our DFT code", "energy_above_hull_meV_per_atom": 0, "magnetic_order": "ferromagnetic"}, "notes_on_the_results": {"notes": ["Within 1.5 eV of the Fermi level the density of states, per eV and atom and averaged over about 0.1 eV, is highest (0.76) at −1.10 eV. Within 1.5 eV of the Fermi level it is lowest (0.16) at +0.40 eV."]}, "run_times": {"this_property": ["Our DFT code, r²SCAN single point with density of states (11 atoms, 8×8×8 k-mesh, 15×15×15 k-mesh for the density of states, spin-polarised): 1.9 min on 16 vCPUs (Intel Xeon)."]}}